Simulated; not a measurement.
{"series": "Adsorption of aniline on monoclinic HfO₂(001)", "what_changes": "how the surface is ended", "about": "These values are gathered from the members' own records, and the series may have further members that aren't given here. A pair of members is compared in the methods that have both. The methods disagree on it if two put it in opposite orders, each by more than any stated margin, and it's otherwise too close to tell if one is within that margin. Signs are counted likewise. A percentage is null where the mean size is within the margin. Agreement between methods doesn't show that they're right.", "quantities": [{"quantity": "adsorption energy, in eV", "methods_and_checks": ["Plane-wave PAW DFT, with one adsorbate in a periodic slab's cell. A learned potential proposed the poses, r²SCAN+rVV10 relaxed the best, and the other functionals took its lowest structure, which they relaxed again on metals and left as it was elsewhere, so another form may be lower in them. Each value is for the lowest structure found in which the adsorbate stays whole, counted from the clean slab and the free adsorbate, and is negative for binding. A member that reacted in every start, or in effect in its lowest structure, is missing. Reactions weren't searched for and no barrier was calculated, so a member with no remark on a lower product may be only metastable too. Members can also differ in their cell, as each one's coverage shows, and unlike surfaces in their slab's thickness and in how fully they're ended."], "members": [{"member": "bare monoclinic HfO₂(001)", "note": "0.9 per nm²; N bonded to the surface's Hf at 2.37 Å, hydrogen-bonded; counted from a metastable form of the clean slab", "r²SCAN+rVV10": -1.66, "rev-vdW-DF2": -1.43, "RPBE-D3": -1.34, "HSE06-D3": -1.73, "ωB97M-V": -1.75}, {"member": "fluorinated monoclinic HfO₂(001), with 7.6 bridging F per nm²", "note": "0.9 per nm²; N bonded to the surface's Hf at 2.38 Å, hydrogen-bonded; counted from a metastable form of the clean slab; its class is unchecked against measurements", "r²SCAN+rVV10": -1.63, "rev-vdW-DF2": -1.4, "RPBE-D3": -1.38, "HSE06-D3": -1.67, "ωB97M-V": -1.72}, {"member": "aminated monoclinic HfO₂(001), with 3.8 bridging NH₂ and 3.8 bridging OH per nm²", "note": "0.9 per nm²; N bonded to the surface's Hf at 2.56 Å, hydrogen-bonded; counted from a metastable form of the clean slab; its class is unchecked against measurements", "r²SCAN+rVV10": -1.02, "rev-vdW-DF2": -0.82, "RPBE-D3": -0.88, "HSE06-D3": -1.1, "ωB97M-V": -1.11}, {"member": "hydroxylated monoclinic HfO₂(001), with 7.6 bridging OH per nm²", "note": "0.9 per nm²; N bonded to the surface's Hf at 2.43 Å, hydrogen-bonded; its class is unchecked against measurements", "r²SCAN+rVV10": -1.29, "rev-vdW-DF2": -1.11, "RPBE-D3": -1.1, "HSE06-D3": -1.35, "ωB97M-V": -1.35}], "agreement": {"margin": 0.05, "all methods": {"on_each_member's_sign": {"agree": 4, "disagree": 0}, "on_each_pair's_order": {"agree": 5, "disagree": 0, "too_close_to_tell": 1}}, "rev-vdW-DF2 against r²SCAN+rVV10": {"on_each_member's_sign": {"agree": 4, "disagree": 0}, "on_each_pair's_order": {"agree": 5, "disagree": 0, "too_close_to_tell": 1}, "mean_difference": 0.21, "mean_absolute_difference_as_percent_of_the_mean_size": 15.0, "mean_absolute_difference_in_changes_between_members_as_percent_of_their_mean_size": 8.0}, "RPBE-D3 against r²SCAN+rVV10": {"on_each_member's_sign": {"agree": 4, "disagree": 0}, "on_each_pair's_order": {"agree": 5, "disagree": 0, "too_close_to_tell": 1}, "mean_difference": 0.225, "mean_absolute_difference_as_percent_of_the_mean_size": 16.1, "mean_absolute_difference_in_changes_between_members_as_percent_of_their_mean_size": 26.5}, "HSE06-D3 against r²SCAN+rVV10": {"on_each_member's_sign": {"agree": 4, "disagree": 0}, "on_each_pair's_order": {"agree": 5, "disagree": 0, "too_close_to_tell": 1}, "mean_difference": -0.0625, "mean_absolute_difference_as_percent_of_the_mean_size": 4.5, "mean_absolute_difference_in_changes_between_members_as_percent_of_their_mean_size": 5.8}, "ωB97M-V against r²SCAN+rVV10": {"on_each_member's_sign": {"agree": 4, "disagree": 0}, "on_each_pair's_order": {"agree": 5, "disagree": 0, "too_close_to_tell": 1}, "mean_difference": -0.0825, "mean_absolute_difference_as_percent_of_the_mean_size": 5.9, "mean_absolute_difference_in_changes_between_members_as_percent_of_their_mean_size": 4.0}}}]}